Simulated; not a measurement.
{"formula": "FrF2", "space_group": "I4/mmm", "property": "band gap", "method": {"name": "HSE06, without phonons or spin–orbit coupling, but for the values that name the coupling", "program": "dft", "known_error": "We have no test on such magnets, and in our tests on 44 magnetic insulators of 3d metals HSE06 missed the measured gap by 0.7 eV on average."}, "notes": ["Whether the gap is direct is judged in the zone of the magnetic cell, which is twice as large as the crystal's primitive cell and folds its bands.", "That is with the moments along c, and is only an estimate, since a magnet's band edges may be other states in the two methods.", "The remaining notes are on the crystal's structure and ground state.", "Nearly all the compounds of Fr from which the hull is built are copies of like elements' compounds, so a missing competing phase is likelier than usual.", "r²SCAN can choose the wrong magnetic order, or give one to a crystal that really has none."], "values": {"band_gap_eV": 4.24, "gap_type": "direct", "least_direct_gap_eV": 4.24, "band_gap_with_spin_orbit_eV": 4.13, "sizes_of_the_largest_moments_within_atomic_spheres_μB": {"F": 0.48}}, "structure": {"cell": {"a": 4.302, "c": 7.991}, "sites": [["Fr", "2a", 0, 0, 0], ["F", "4e", 0, 0, 0.377]], "relaxed_in": "r²SCAN", "starting_structure": "a guess, made by putting other elements into another crystal's structure, with its cell estimated from like compounds, by learned potentials and a fit to DFT's volumes"}, "ground_state": {"method": "r²SCAN", "program": "dft", "energy_above_hull_meV_per_atom": 0, "band_gap_eV": 2.46, "band_gap_with_spin_orbit_eV": 2.35, "magnetic_order": "antiferromagnetic"}, "notes_on_the_results": {"notes": ["The gap with spin–orbit coupling is HSE06's, less the 0.11 eV that the coupling takes from the gap in r²SCAN on this structure."]}, "run_times": {"this_property": ["HSE06 single point with band energies (6 atoms, 64 k-points, bands at 4 k-points, spin-polarised): 23 s on 16 vCPUs (Intel Xeon)."]}}